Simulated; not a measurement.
{"material": "P6₃/mmc Ti(0001) on P2₁/c Ba₂TiO₄(10-1)", "family": "metals on semiconductors and insulators", "design": {"substrate": "Ba2TiO4", "film": "Ti", "fit": 1}, "method": "One abrupt interface between two stoichiometric slabs in vacuum, at 0 K, with the film strained to the substrate. Indices are on the axes of each space group's standard setting. Each crystal was relaxed beforehand in r²SCAN+rVV10 in VASP. The learned potential PET-MAD ranked its faces and endings, and with D3 chose the arrangement, and but for magnetic metals and some other magnets set the film's thinning and inner displacements and each slab's far face, which DFT holds as they are. r²SCAN+rVV10 in our DFT code (PAW, 480 eV, dipole correction) relaxed up to 6 Å on each side of the interface, and the same atoms of each slab alone, for up to three pairs of endings. The values are those of the pair with the highest work of separation less the cost of its two cuts, which is the potential's less what the bare slabs gain in DFT. Band edges are those of the unstrained bulk crystals in HSE06, plus any spin–orbit shift from r²SCAN in VASP, lined up by the atoms' potentials in each slab's middle, and followed to the interface along any field there.", "check_against_measurements": {"summary": "The barriers were compared with published measurements on 249 pairs, whatever face was measured and with a pair's two barriers related by its measured gap, and were 0.45 eV off for electrons and 0.53 for holes (root mean square), with the largest misses on wide gaps. Their differences between two substrates under one metal beat predicting none, though for electrons only narrowly without the gaps of over 5 eV, but those between two metals on one substrate didn't: they were 0.44 eV off against 0.38, though 70% of those measured at 0.2 eV or more had the right sign. The works were compared with those of 62 pairs, mostly from liquid drops on ceramics or glass and then raised by 28% (the median by which the solid metals' calculated surface energies exceed their liquids' measured surface tensions), and were 0.76 J/m² too high on average, most of all on nitrides, SiC and diamond, and their differences were worse than predicting none (1.04 against 0.54 J/m²). The dipole is unchecked. Where two metals' barriers were calculated to differ by 0.65 eV or more, the measured difference was typically a third of that, so a ranking of metals is the calculation's, and may not hold in real contacts. The 25 electron barriers that were calculated at 0.6 eV or less, with 1.5 eV or more for holes, were 0.5 eV too low on average. About a fifth of the library was added after this comparison: most of its magnets, ordered alloys and semimetals, every crystal of over 24 atoms, and those with Pr, Nd or a noble gas. Eleven electron barriers with those metals, seven of them Cr's, were then 0.77 eV off, or 0.43 without Cr on BN, which was 2.2 eV too low. Three more were stopped unfinished.", "properties": {"electron barrier": {"bar": "missed, with an error in a change of substrate of 0.63 eV, against a bar of 0.40 and 1.31 for predicting no change", "least_change_taken_as_resolved": "0.65 eV"}, "hole barrier": {"bar": "missed, with an error in a change of substrate of 0.80 eV, against a bar of 0.40 and 1.71 for predicting no change", "least_change_taken_as_resolved": "0.8 eV"}}, "failed": {"a barrier's change between two metals on one substrate": "an error of 0.44 eV, against a bar of 0.40 and 0.38 for predicting no change", "work of separation": "an error in a change of 1.04 J/m², against a bar of 0.45 and 0.54 for predicting no change"}}, "known_limit": "Against measurements of liquid metals on crystals with a gap, this method's works of separation did worse than predicting no change. They are those of ideal, clean faces, and can be many times the measured ones, above all on diamond, SiC and nitrides.", "warnings": ["Only those faces of Ba₂TiO₄ that have small cells were tried, so it may have one of lower energy.", "Nothing tests how far the two crystals would react in time, or whether this interface could be grown. Other faces, endings or oxygen contents can give very different values."], "caution": "Some of these results are doubtful; see the notes after them.", "substrate": {"formula": "Ba2TiO4", "space_group": "P2_1/c", "lattice_lengths_A": [6.095, 7.654, 11.82], "face": "(10-1)", "cells_in_the_ending": 1, "outer_planes_before_relaxing": "O₂, O₂ at 1.2 Å, Ba₄Ti₂ at 1.5 Å, O₂ at 1.8 Å (the cut goes through a plane of O₄, and leaves it partly filled, with O₂)", "on_the_relaxed_bare_face": "each element's outermost atom lies at a depth of 0.0 Å for O, 0.5 Å for Ba and 1.2 Å for Ti", "hse06_gap_eV": 5.76, "r2scan_rvv10_gap_without_spin_orbit_coupling_eV": 4.77, "spin_orbit_coupling_included": true, "bare_ionisation_energy_eV": 6.06, "bare_electron_affinity_eV": 0.29}, "film": {"formula": "Ti", "space_group": "P6_3/mmc", "lattice_lengths_A": [2.93, 2.93, 4.638], "face": "(0001)", "cells_in_the_ending": 1, "outer_planes_before_relaxing": "Ti, Ti at 2.3 Å", "note": "The lattice lengths are the unstrained crystal's, and the bare levels the strained film's.", "bare_work_function_eV": 4.72}, "fit": "11 cells of Ti(0001) on 1 of Ba₂TiO₄(10-1), with [5-4-10] along [010], in 80.3 Å² and 139 atoms; the film is strained by +1.8% and −3.5% in the plane and +0.2% along its normal", "values": {"electron_barrier_eV": 1.38, "hole_barrier_eV": 4.39, "work_of_separation_J_per_m2": 2.15, "shortest_distance_across_A": 1.98, "interface_dipole_eV": 3.05}, "standard_errors": {}, "definitions": {"electron_barrier_eV": "The substrate's conduction edge less the Fermi level.", "hole_barrier_eV": "The Fermi level less the substrate's valence edge.", "work_of_separation_J_per_m2": "The energy to part the interface into two relaxed slabs, with the film still strained.", "shortest_distance_across_A": "The shortest distance between an atom of the substrate and one of the film.", "interface_dipole_eV": "How far joining raises the film's levels against the substrate's, from where a common vacuum level puts them."}, "search": ["the learned potential PET-MAD, with D3's dispersion, relaxed 32 placings, and has a work of separation of 2.32 J/m² for this one", "Ba₂TiO₄ ends, before relaxing and in one cell of its face, in O₂, O₂ at 1.2 Å, Ba₄Ti₂ at 1.5 Å, O₂ at 1.8 Å (the cut goes through a plane of O₄, and leaves it partly filled, with O₂)", "Ti ends, before relaxing and in one cell of its face, in Ti, Ti at 2.3 Å"], "other_endings": [], "bonding": "shortest distance across 1.98 Å (Ti–O, the film's atom first); contacts within 1.17 times their covalent radii and 0.7 Å of both atoms' shortest: Ti–O 10.0 per nm² at 1.98–2.15 Å, Ti–Ba 5.0 per nm² at 3.30–4.00 Å", "structure": {"cell_A": [[7.654, 0.0, 0.0], [0.0, 10.497, 0.0], [0.0, 0.0, 43.2]], "symbols": "O O O O Ba Ba Ti Ti Ba Ba O O O O O O O O Ba Ba Ti Ti Ba Ba O O O O O O O O Ba Ba Ti Ti Ba Ba O O O O O O O O Ba Ba Ti Ti Ba Ba O O O O O O O O Ba Ba Ti Ti Ba Ba O O O O O O O O Ba Ba Ti Ti Ba Ba O O O O Ti Ti Ti Ti Ti Ti Ti Ti Ti Ti Ti Ti Ti Ti Ti Ti Ti Ti Ti Ti Ti Ti Ti Ti Ti Ti Ti Ti Ti Ti Ti Ti Ti Ti Ti Ti Ti Ti Ti Ti Ti Ti Ti Ti Ti Ti Ti Ti Ti Ti Ti Ti Ti Ti Ti", "substrate_atoms": 84, "positions_from_the_learned_potential_A": [[0.94, 0.41, 7.35], [4.83, 2.4, 7.47], [5.27, 5.27, 8.48], [3.7, 9.78, 8.07], [3.8, 7.31, 8.76], [6.05, 0.28, 8.29], [5.72, 3.52, 8.55], [1.97, 10.09, 8.56], [2.19, 2.6, 7.83], [0.02, 6.22, 9.0], [7.55, 3.46, 8.51], [1.31, 8.5, 9.14], [1.93, 0.83, 9.93], [5.3, 2.92, 10.22], [2.4, 5.77, 10.19], [5.89, 7.61, 10.26], [6.22, 10.44, 11.1], [7.56, 5.06, 11.42], [0.02, 2.29, 11.39], [4.98, 5.15, 11.56], [5.53, 8.81, 11.57], [1.67, 5.25, 11.76], [1.2, 8.9, 11.76], [3.81, 1.31, 11.77], [3.76, 8.92, 11.78], [2.44, 3.67, 12.21], [2.03, 6.48, 13.06], [6.31, 8.31, 13.16], [1.34, 0.73, 13.19], [5.62, 2.57, 13.29], [5.21, 5.36, 14.23], [3.91, 0.06, 14.49], [3.83, 7.77, 14.55], [6.45, 0.15, 14.59], [5.97, 3.74, 14.63], [2.14, 0.24, 14.76], [2.62, 3.82, 14.8], [0.0, 6.7, 14.84], [0.08, 3.91, 14.9], [1.38, 9.12, 15.16], [1.79, 1.41, 16.1], [5.17, 3.25, 16.2], [2.49, 6.16, 16.23], [5.86, 8.0, 16.33], [6.27, 0.29, 17.27], [7.57, 5.49, 17.53], [7.65, 2.7, 17.59], [5.03, 5.58, 17.64], [5.51, 9.17, 17.68], [1.69, 5.67, 17.8], [1.21, 9.25, 17.84], [3.82, 1.64, 17.88], [3.74, 9.34, 17.94], [2.44, 4.05, 18.2], [2.03, 6.84, 19.14], [6.31, 8.68, 19.24], [1.34, 1.09, 19.28], [5.62, 2.93, 19.37], [5.21, 5.7, 20.37], [3.92, 0.48, 20.66], [3.87, 8.1, 20.62], [6.45, 0.5, 20.67], [6.04, 4.1, 20.67], [2.13, 0.55, 20.79], [2.65, 4.24, 20.84], [0.01, 7.05, 20.92], [0.16, 4.29, 20.8], [1.45, 9.38, 21.05], [1.66, 1.54, 22.25], [5.36, 3.53, 22.26], [2.61, 6.6, 22.61], [5.74, 8.27, 22.71], [6.26, 0.47, 23.37], [0.03, 5.73, 23.42], [7.6, 2.97, 23.65], [5.1, 5.86, 23.64], [5.51, 9.46, 24.06], [1.66, 5.96, 24.05], [1.2, 9.51, 23.66], [3.92, 1.95, 23.69], [3.7, 9.91, 24.33], [2.36, 4.18, 24.2], [1.39, 7.36, 25.44], [6.87, 9.17, 25.49], [1.63, 1.31, 35.85], [0.53, 0.11, 33.67], [1.58, 1.28, 31.31], [0.45, 0.06, 28.97], [1.63, 1.25, 26.9], [7.19, 3.22, 35.85], [6.1, 2.02, 33.67], [7.15, 3.19, 31.31], [6.16, 2.03, 29.01], [7.19, 3.25, 26.87], [4.41, 2.26, 35.85], [3.31, 1.07, 33.67], [4.36, 2.23, 31.31], [3.3, 1.01, 29.04], [4.39, 2.21, 26.95], [0.23, 6.08, 35.85], [6.79, 4.88, 33.67], [0.19, 6.05, 31.31], [6.78, 4.9, 29.03], [0.26, 6.01, 26.68], [5.1, 5.13, 35.85], [4.01, 3.93, 33.67], [5.06, 5.09, 31.31], [3.97, 3.96, 28.98], [5.11, 5.14, 26.89], [2.32, 4.17, 35.85], [1.23, 2.98, 33.67], [2.28, 4.14, 31.31], [1.28, 3.04, 28.93], [2.4, 4.1, 26.15], [0.93, 8.94, 35.85], [7.49, 7.75, 33.67], [0.89, 8.91, 31.31], [7.48, 7.71, 28.92], [0.83, 8.88, 26.73], [5.8, 7.99, 35.85], [4.7, 6.79, 33.67], [5.76, 7.96, 31.31], [4.67, 6.81, 29.02], [5.72, 8.05, 26.76], [3.02, 7.03, 35.85], [1.92, 5.84, 33.67], [2.97, 7.0, 31.31], [1.93, 5.83, 28.9], [2.99, 6.98, 26.68], [6.5, 0.35, 35.85], [5.4, 9.66, 33.67], [6.45, 0.32, 31.31], [5.37, 9.73, 28.9], [6.49, 0.39, 26.64], [3.71, 9.9, 35.85], [2.62, 8.7, 33.67], [3.67, 9.87, 31.31], [2.62, 8.71, 28.87], [3.62, 9.93, 26.28]], "relaxed_positions_A": [[0.94, 0.41, 7.35], [4.83, 2.4, 7.47], [5.27, 5.27, 8.48], [3.7, 9.78, 8.07], [3.8, 7.31, 8.76], [6.05, 0.28, 8.29], [5.72, 3.52, 8.55], [1.97, 10.09, 8.56], [2.19, 2.6, 7.83], [0.02, 6.22, 9.0], [7.55, 3.46, 8.51], [1.31, 8.5, 9.14], [1.93, 0.83, 9.93], [5.3, 2.92, 10.22], [2.4, 5.77, 10.19], [5.89, 7.61, 10.26], [6.22, 10.44, 11.1], [7.56, 5.06, 11.42], [0.02, 2.29, 11.39], [4.98, 5.15, 11.56], [5.53, 8.81, 11.57], [1.67, 5.25, 11.76], [1.2, 8.9, 11.76], [3.81, 1.31, 11.77], [3.76, 8.92, 11.78], [2.44, 3.67, 12.21], [2.03, 6.48, 13.06], [6.31, 8.31, 13.16], [1.34, 0.73, 13.19], [5.62, 2.57, 13.29], [5.21, 5.36, 14.23], [3.91, 0.06, 14.49], [3.83, 7.77, 14.55], [6.45, 0.15, 14.59], [5.97, 3.74, 14.63], [2.14, 0.24, 14.76], [2.62, 3.82, 14.8], [0.0, 6.7, 14.84], [0.08, 3.91, 14.9], [1.38, 9.12, 15.16], [1.79, 1.41, 16.1], [5.17, 3.25, 16.2], [2.49, 6.16, 16.23], [5.86, 8.0, 16.33], [6.27, 0.29, 17.27], [7.57, 5.49, 17.53], [7.65, 2.7, 17.59], [5.03, 5.58, 17.64], [5.51, 9.17, 17.68], [1.69, 5.67, 17.8], [1.21, 9.25, 17.84], [3.82, 1.64, 17.88], [3.74, 9.34, 17.94], [2.44, 4.05, 18.2], [2.03, 6.84, 19.14], [6.31, 8.68, 19.24], [1.34, 1.09, 19.28], [5.62, 2.93, 19.37], [5.18, 5.71, 20.32], [3.92, 0.47, 20.65], [3.88, 8.1, 20.68], [6.45, 0.53, 20.72], [6.03, 4.11, 20.66], [2.13, 0.54, 20.79], [2.64, 4.28, 20.92], [0.01, 7.05, 20.95], [0.16, 4.29, 20.73], [1.46, 9.36, 21.02], [1.64, 1.52, 22.23], [5.34, 3.54, 22.23], [2.59, 6.64, 22.63], [5.77, 8.29, 22.7], [6.28, 0.49, 23.33], [0.02, 5.73, 23.31], [7.61, 2.95, 23.63], [5.09, 5.88, 23.67], [5.51, 9.48, 24.06], [1.62, 5.94, 24.06], [1.17, 9.45, 23.65], [3.9, 1.94, 23.65], [3.69, 9.89, 24.33], [2.37, 4.18, 24.19], [1.38, 7.35, 25.46], [6.85, 9.24, 25.52], [1.66, 1.35, 35.88], [0.56, 0.15, 33.7], [1.61, 1.32, 31.34], [0.48, 0.08, 29.02], [1.68, 1.29, 26.91], [7.22, 3.26, 35.88], [6.13, 2.06, 33.7], [7.18, 3.23, 31.34], [6.17, 2.05, 29.04], [7.28, 3.31, 26.89], [4.44, 2.3, 35.88], [3.35, 1.11, 33.7], [4.4, 2.27, 31.34], [3.31, 1.0, 29.08], [4.45, 2.23, 26.97], [0.27, 6.12, 35.88], [6.83, 4.92, 33.7], [0.22, 6.09, 31.34], [6.78, 4.92, 29.06], [0.28, 6.06, 26.78], [5.14, 5.17, 35.88], [4.04, 3.97, 33.7], [5.09, 5.13, 31.34], [3.97, 3.97, 29.02], [5.11, 5.18, 26.92], [2.35, 4.21, 35.88], [1.26, 3.01, 33.7], [2.31, 4.18, 31.34], [1.32, 3.07, 28.96], [2.42, 4.07, 26.18], [0.96, 8.98, 35.88], [7.52, 7.79, 33.7], [0.92, 8.95, 31.34], [7.49, 7.73, 28.97], [0.87, 8.93, 26.75], [5.83, 8.03, 35.88], [4.74, 6.83, 33.7], [5.79, 8.0, 31.34], [4.68, 6.82, 29.05], [5.74, 8.1, 26.8], [3.05, 7.07, 35.88], [1.96, 5.88, 33.7], [3.01, 7.04, 31.34], [1.95, 5.82, 28.92], [3.02, 7.03, 26.72], [6.53, 0.39, 35.88], [5.43, 9.69, 33.7], [6.49, 0.36, 31.34], [5.38, 9.76, 28.95], [6.55, 0.46, 26.71], [3.75, 9.94, 35.88], [2.65, 8.74, 33.7], [3.7, 9.91, 31.34], [2.66, 8.74, 28.89], [3.6, 9.94, 26.3]], "largest_force_eV_per_A": 0.049}, "notes_on_the_results": {"warnings": ["Ba₂TiO₄'s bare levels, and so the dipole, are those of its partly filled plane, and may be far from a real surface's. So may the line-up, where the crystals hardly bond.", "Alone, the slab of Ba₂TiO₄ has rearranged, moving an atom of Ba by 1.3 Å. Its bare levels are that slab's, and the work is measured against it."]}, "run_times": ["structure search with the learned potential PET-MAD and D3 (139 atoms): 182 s on 16 vCPUs (Intel Xeon).", "r²SCAN+rVV10 potentials and edges of a bulk crystal in our DFT code (28 atoms): 15 s on 16 vCPUs (AMD EPYC).", "HSE06 band edges of a bulk crystal in our DFT code (28 atoms): 9 s on 60 vCPUs (AMD EPYC).", "r²SCAN+rVV10 relaxation of a slab in our DFT code, 3 runs (55 to 139 atoms): 58 to 361 s each on 16 vCPUs (AMD EPYC).", "r²SCAN+rVV10 single point of a slab in our DFT code, 3 runs (55 to 139 atoms): 61 to 506 s each on 16 vCPUs (AMD EPYC)."]}